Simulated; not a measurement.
{"property": "local vibrational modes of a defect", "host": "monoclinic ZrO₂", "formula": "ZrO2", "defect": "an interstitial O paired with an interstitial O", "symbol": "O_i–O_i", "charge": "+1", "space_group_of_the_host": "P2_1/c", "series": ["Local modes of an interstitial O paired with another defect, in monoclinic ZrO₂", "Local modes of O_i–O_i in monoclinic ZrO₂, by charge", "Local modes of O_i–O_i(+1) across hosts"], "method": "Every value is calculated by DFT, and not measured, in the plane-wave PAW program VASP 6.6.1, and is in the meta-GGA r²SCAN unless it's under another method's name. The cell has 72 sites, on the lattice of r²SCAN in our DFT code, with one mean-value k-point, a cutoff of 500 eV and the PAW files O_GW_new and Zr_sv_GW. Its charge has a uniform background, and its forces no correction for that. Each run began with a rough one in PBEsol, from neutral atoms, whose mismatch in charge can set off a BRMIX warning there. The form and spin that it starts from were the lowest at this charge in HSE06, in a search of many sites, shapes and spins in our DFT code, on an earlier build, in which this charge is stable for some Fermi levels. That leaves out states whose carrier spreads into the host's bands. Such a search misses a lower form in about 4% of cases. r²SCAN relaxed that start, and moved each light atom (O#1 and O#2) by ±0.02 Å along three axes. The other force constants began as the perfect supercell's in r²SCAN, with guessed springs for new bonds. Those that a local mode needs were then calculated, by further moves along it, until at least 95% of it lay along calculated moves. That analysis is by our own code. To compare methods, the screened hybrid HSE06 and the GGAs PBEsol and RPBE were each set to relax the defect in that cell, and to move it there along the highest of those modes, up to three (only the highest of a degenerate set), allowing for a small change in their shape. All keep that one lattice. Each method's own would change its values. There is no dispersion term, spin–orbit coupling, temperature or zero-point expansion of the lattice.", "lab_check": "For modes of heavier atoms, r²SCAN passed a check against 45 measured lines in semiconductors, with none in an oxide. It found no mode for one. Its harmonic values of the rest were 2.0% off on average and 9% at worst, and its changes between defects in one host were 8% off, with the right sign in 269 of the 270 that were over 3%. HSE06 was about 2% off, and PBEsol and RPBE 3 to 4% too low. Over both H and heavier atoms, 45 isotope shifts were 4.6% off. Most of the measured lines were read in abstracts, reviews and tables, and no mode in a gap of the host's bands was among them.", "known_error": "In 95 defects in oxides, nitrides and other crystals with wide gaps, a cell of about twice this size changed local modes by 0.5% on average and 2.6% at most, but for one that relaxed otherwise. A 2×2×2 k-mesh changed those of about 120 defects by 0.2% on average and 3% at most. Harder PAW files at 950 eV changed 115 defects' modes by 0.5% on average and 7% at most. Moving every atom changed three defects' by at most 0.2%. A mode near a band's edge can count as local in one cell and not in another, and one can be missed if it's weakly localised, above all in a gap, or if it lies mostly on a displaced neighbour. Under 1,000 cm⁻¹ HSE06's values, which come from its forces, are now and then rough. ", "definitions": "A local mode here lies outside the perfect crystal's phonon bands (over 1% above their top, or in a gap and 2.5% clear of them), and has at least 30% of its kinetic energy on the light atoms and their neighbours. The defect's other atoms may have modes of their own, which are given apart, and only where they were calculated and lie over 2% above the bands. The point group is that of the atoms within about 3 Å of the defect, to 0.05 Å. Modes that it makes degenerate are given as one, at their mean, since the cell's shape and its k-points can split them, and can lower the point group too. Wavenumbers are harmonic unless they're called anharmonic, and are for each element's commonest isotope. Whether a mode shows in infrared absorption or Raman scattering isn't calculated. A light atom's force constants and own wavenumbers are with every other atom held, along its three principal axes, and aren't lines of a spectrum. Its quartiles are those of the wavenumbers among which its kinetic energy along that axis is shared once all atoms move. Inside the host's bands these are rough, since they rest mostly on the perfect crystal's force constants, and are no sharp lines. A small v is a vacancy.", "notes": ["In the search this charge was stable over less than 0.15 eV of Fermi levels in HSE06, so it may not occur in equilibrium."], "structure_in_r²SCAN": {"shape": "One O lies between the sites, with 1 O at 1.39 Å and 3 Zr at 2.22 to 2.80 Å. One O lies 0.76 Å from a 3-fold site of O, with 1 O at 1.47 Å and 3 Zr at 2.14 to 2.38 Å. Those two atoms are 3.85 Å apart.", "point_group": "C1", "atoms_Å": {"O#1": "0.000 0.000 0.000", "O#2": "-0.520 -4.543 -1.264", "O#3": "0.207 -1.248 -0.580", "O#4": "0.141 -3.369 -1.864", "Zr#5": "1.603 -5.126 -1.316", "Zr#6": "1.700 0.225 -1.414", "Zr#7": "-1.554 -2.531 -0.863", "Zr#8": "-0.917 -4.680 -3.549", "Zr#9": "-1.717 0.528 1.707", "Zr#10": "1.202 -2.126 1.366", "O#11": "-0.037 1.341 -1.782"}, "largest_force_left_eV/Å": 0.007}, "electrons_in_r²SCAN": {"net_spin_μB": 1, "moments_in_the_atoms'_spheres_μB": {"O#1": 0.49, "O#3": 0.11, "O#11": 0.17}, "least_gap_within_one_spin_at_the_k_point_eV": 1.41, "energies_of_other_net_spins_above_it_unrelaxed_eV": {"3 μB": 3.94}}, "top_of_the_host's_phonon_bands_in_r²SCAN": "806 cm⁻¹, from the force constants of a perfect cell of 144 sites. Those lack the long-range field of the longest longitudinal optical waves, which may lie higher, or in a gap. Without that field a gap among the optical bands can also close, and a mode in it then isn't listed.", "local_modes": [{"r²SCAN_wavenumber_cm⁻¹": 946, "degeneracy": 1, "lies": "17% above the host's phonon bands", "motion": "It mainly stretches O#3–O#1.", "shares_of_its_kinetic_energy": {"O#3": 0.51, "O#1": 0.42, "O#4": 0.03, "O#2": 0.03}, "moves_for_a_longest_of_1": {"O#1": "-0.12 0.82 0.38", "O#2": "-0.11 -0.17 0.09", "O#3": "-0.05 -0.92 -0.39", "O#4": "0.10 0.20 -0.07"}, "changes_of_bonds_with_those_moves": {"O#1–O#3": 1.89, "O#1–Zr#6": 0.27, "O#1–Zr#9": -0.52, "O#1–Zr#10": 0.51, "O#2–O#4": 0.45}, "isotopes_in_r²SCAN": [{"change": "¹⁸O in place of ¹⁶O at O#1 and O#2", "wavenumber_cm⁻¹": 922, "shift_cm⁻¹": -23.5}, {"change": "¹⁸O in place of ¹⁶O at O#3", "wavenumber_cm⁻¹": 916, "shift_cm⁻¹": -30.2}], "by_method_cm⁻¹": {"r²SCAN": 946, "HSE06": 1076, "PBEsol": 933, "RPBE": 901}, "methods'_range_as_%_of_their_mean": 18.2}, {"r²SCAN_wavenumber_cm⁻¹": 927, "degeneracy": 1, "lies": "15% above the host's phonon bands", "motion": "It mainly stretches O#4–O#2.", "shares_of_its_kinetic_energy": {"O#2": 0.48, "O#4": 0.47, "O#3": 0.03, "O#1": 0.03}, "moves_for_a_longest_of_1": {"O#1": "0.03 -0.21 -0.10", "O#2": "-0.46 -0.80 0.38", "O#3": "0.02 0.21 0.09", "O#4": "0.49 0.75 -0.42"}, "changes_of_bonds_with_those_moves": {"O#1–O#3": -0.46, "O#1–Zr#9": 0.13, "O#1–Zr#10": -0.13, "O#2–O#4": 1.99, "O#2–Zr#5": 0.25, "O#2–Zr#7": 0.45, "O#2–Zr#8": 0.26}, "isotopes_in_r²SCAN": [{"change": "¹⁸O in place of ¹⁶O at O#1 and O#2", "wavenumber_cm⁻¹": 901, "shift_cm⁻¹": -26.2}, {"change": "¹⁸O in place of ¹⁶O at O#4", "wavenumber_cm⁻¹": 902, "shift_cm⁻¹": -25.1}], "by_method_cm⁻¹": {"r²SCAN": 927, "HSE06": 1003, "PBEsol": 920, "RPBE": 891}, "methods'_range_as_%_of_their_mean": 11.9}], "light_atoms_in_r²SCAN": [{"atom": "O#1", "neighbours_Å": {"O#3": 1.391, "Zr#6": 2.222, "Zr#9": 2.478, "Zr#10": 2.799}, "principal_axes": [{"axis": "0.15 -0.90 -0.42", "force_constant_eV/Å²": 26.7, "own_wavenumber_cm⁻¹": 673, "quartiles_cm⁻¹": [240, 500, 950]}, {"axis": "-0.77 -0.37 0.52", "force_constant_eV/Å²": 11.9, "own_wavenumber_cm⁻¹": 450, "quartiles_cm⁻¹": [390, 460, 500]}, {"axis": "0.62 -0.24 0.75", "force_constant_eV/Å²": 5.01, "own_wavenumber_cm⁻¹": 292, "quartiles_cm⁻¹": [150, 240, 340]}]}, {"atom": "O#2", "neighbours_Å": {"O#4": 1.474, "Zr#5": 2.202, "Zr#7": 2.297, "Zr#8": 2.323}, "principal_axes": [{"axis": "-0.43 -0.82 0.37", "force_constant_eV/Å²": 27.9, "own_wavenumber_cm⁻¹": 688, "quartiles_cm⁻¹": [250, 930, 930]}, {"axis": "-0.84 0.52 0.17", "force_constant_eV/Å²": 11.0, "own_wavenumber_cm⁻¹": 432, "quartiles_cm⁻¹": [360, 410, 510]}, {"axis": "0.33 0.23 0.91", "force_constant_eV/Å²": 6.68, "own_wavenumber_cm⁻¹": 337, "quartiles_cm⁻¹": [240, 310, 400]}]}], "bonds_by_method_Å": {"O#1–O#3": {"r²SCAN": 1.391, "HSE06": 1.347, "PBEsol": 1.393, "RPBE": 1.412}, "O#2–O#4": {"r²SCAN": 1.474, "HSE06": 1.446, "PBEsol": 1.466, "RPBE": 1.487}}, "host_crystal": {"primitive_cell_Å": ["5.1534 0.0000 -0.0098", "0.0000 5.2249 0.0000", "-0.8617 0.0000 5.2606"], "supercell_matrices": {"72 sites": [[-1, 1, 1], [-1, -1, 1], [1, 0, 2]]}}, "run_times": ["r²SCAN relaxation, force constants and local modes, in VASP, in the small cell (74 atoms): 5,609 s on 16 vCPUs (AMD EPYC).", "HSE06 relaxation and displacements, in VASP, in the small cell (74 atoms): 5,495 s on 32 vCPUs (Intel Xeon).", "PBEsol relaxation and displacements, in VASP, in the small cell (74 atoms): 1,207 s on 16 vCPUs (AMD EPYC).", "RPBE relaxation and displacements, in VASP, in the small cell (74 atoms): 1,805 s on 16 vCPUs (AMD EPYC).", "r²SCAN single point at another spin, in VASP, in the small cell (74 atoms): 271 s on 16 vCPUs (AMD EPYC)."]}